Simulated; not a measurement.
{"property": "how strain changes a point defect's energies", "host": "wurtzite GaN", "formula": "GaN", "defect": "Mn on a site of Ga paired with S on a site of N", "symbol": "Mn_Ga–S_N", "method": "Plane-wave PAW DFT, in a supercell of 300 sites with one k-point at Γ, Gaussian smearing of 0.01 eV and no symmetry, at 0 K and without vibrations, dispersion or spin–orbit coupling. Each charge starts from its own lowest site, structure and spin, which a search of many sites, rebonded shapes and random moves had found in r²SCAN and HSE06, without strain and with an older build. HSE06 relaxed the atoms to 0.005 eV/Å without strain, and to 0.01 at each strain of the series. DD-r²SCAN and r²SCAN each moved the atoms again, without strain. Each method has its own lattice and elastic constants, and its cutoff's middle is 510 eV in HSE06, 570 eV in DD-r²SCAN and 570 eV in r²SCAN. DD-r²SCAN is a dielectric-dependent global hybrid on r²SCAN, whose 18.4% of exact exchange is the inverse of r²SCAN's optical permittivity. G₀W₀ gives only the slope of the host's gap, on r²SCAN's orbitals and lattice and among 6×6×2 k-points, and warned that its gap or screening isn't converged. Each relaxed cell was searched for lower electronic states, with an open shell's net spin held. A strained one starts from the unstrained structure and magnetic order, so another form may come lower under strain. Dipoles come from the stress less the perfect supercell's, averaged over the defect's own symmetry. Charged formation energies have Kumagai and Oba's correction, with r²SCAN's static permittivity and its slope in the strain. Their dipoles take the band edge's own slope, in place of the program's estimated offset.", "known_error": "Against measurements, and as a share of their mean size, HSE06 missed the volumes of 12 dopants in Si, Ge, GaAs and diamond by 20% on average, the pressure shifts of 16 levels in Si, Ge, GaAs and InP by 19%, and the traceless dipoles of 6 defects in Si and diamond by 26%, with every clear sign right. Most of those levels' shifts are largely the band's own. No other host was checked, and so no oxide or nitride.", "definitions": "Strain and stress are positive in tension. The conventional cell's a lies along x and its b in the plane of x and y, and tensors are listed as xx, yy, zz, yz, xz and xy. The elastic dipole is minus the formation energy's slope in the strain, with the atoms' chemical potentials fixed. The relaxation volume is that energy's slope in the pressure, where 1 Å³ is 6.24 meV/GPa. It's the crystal's change of volume at a fixed number of sites. An atom's listed neighbours are only its nearest, and may leave out bonds that are over about a tenth longer. A charged defect's values depend on where its electrons go, and have the Fermi level tied to the valence band's top unless they name the conduction band. Where a strain splits either edge, dipoles and slopes take its mean, while the series takes the highest valence state and the lowest conduction one. Under biaxial strain the crystal is a film on the named plane with a free face, and under uniaxial stress a bar along the named direction with free sides, both by linear elasticity. Slopes are for the printed orientation under each equivalent plane or direction. The series takes at each sign the one that lowers the energy most, as if the defect could turn. Each charge is oriented and turned by itself, so the difference of two charges' printed slopes needn't be a level's. The values hold only for the printed form and its copies under the host's symmetry. Any form on an unlike site or along an unlike bond (basal instead of along c, or the reverse) wasn't strained, though it can lie close in energy and have slopes of the other sign.", "notes": ["At the charge +2: In the search this pair lay above its separated parts at every Fermi level, so it isn't bound, and would last only while they can't move.", "At a volume change of +1.5% in HSE06, the charge +2 may have changed its form, as its energy is 17 meV lower than the stresses account for.", "At a biaxial strain of -1% in HSE06, the charge +2 may have changed its form, as its energy is 42 meV lower than the stresses account for.", "At some strains the program doubted the state or energy of the charge +2 (changed_orbitals)."], "host_crystal": {"space_group": "P6_3mc", "a_b_c_Å": {"HSE06": [3.185, 3.185, 5.178], "DD-r²SCAN": [3.171, 3.171, 5.157], "r²SCAN": [3.184, 3.184, 5.184]}, "volume_per_atom_Å3": {"HSE06": 11.37, "DD-r²SCAN": 11.23, "r²SCAN": 11.38}, "bulk_modulus_GPa": {"HSE06": 199, "DD-r²SCAN": 209, "r²SCAN": 196}, "elastic_constants_in_HSE06_GPa": {"C11": 368, "C12": 134, "C13": 96, "C33": 402, "C44": 101, "C66": 117}, "band_gap_eV": {"HSE06": 3.22, "DD-r²SCAN": 3.81, "r²SCAN": 2.37}, "gap_under_pressure_meV_per_GPa": {"HSE06": 38.6, "DD-r²SCAN": 37.6, "r²SCAN": 35.7, "G₀W₀": 46.2}, "dipole_to_add_per_unit_charge_for_the_conduction_band_in_HSE06_eV": [5.9, 5.9, 11.2, 0.0, 0.0, 0.0]}, "states": [{"charge": 2, "net_spin_μB": 3, "structure_in_HSE06": {"point_group_within_0.04_Å": "m", "in_words": "One Mn has 3 N at 1.82 to 1.89 Å and 1 S at 2.24 Å, and lies 0.49 Å from a site of Ga, which in the perfect crystal has 4 neighbours at a mean 1.95 Å. One S has 1 Mn at 2.24 Å and 3 Ga at 2.28 to 2.31 Å, and lies 0.20 Å from a site of N, which in the perfect crystal has 4 neighbours at a mean 1.95 Å. The host's other largest moves are Ga by 0.31 Å. The largest moments, in μB, are 2.96 on Mn.", "nearest_atoms_Å": ["Mn 0.00 0.02 -1.12", "S 0.00 -0.02 1.12", "N 0.00 1.83 -1.30", "N 1.55 -1.03 -1.32", "N -1.55 -1.03 -1.32", "Ga 0.00 2.06 2.05", "Ga 1.81 -1.12 2.03", "Ga -1.81 -1.12 2.03"]}, "Bader_charges_and_volumes_in_HSE06": "Mn +1.59 e and 8.7 Å³; S -0.96 e and 20.5 Å³; the perfect host's Ga +1.69 e and 9.1 Å³; the perfect host's N -1.69 e and 13.7 Å³", "elastic_dipole_eV": {"HSE06": [15.0, 21.7, 8.6, 1.2, 0.0, 0.0], "DD-r²SCAN": [16.4, 23.5, 7.1, 0.6, 0.0, 0.0], "r²SCAN": [15.9, 22.4, 7.6, 0.8, 0.0, 0.0]}, "relaxation_volume_Å3": {"HSE06": 12.2, "DD-r²SCAN": 12.0, "r²SCAN": 12.5}, "relaxation_volume_with_the_Fermi_level_at_the_conduction_band_Å3": {"HSE06": 24.5, "DD-r²SCAN": 24.0, "r²SCAN": 23.9}, "slopes_of_the_formation_energy": {"meV_per_%_of_biaxial_strain": {"(0 0 1)": {"HSE06": -326, "DD-r²SCAN": -365, "r²SCAN": -346}}, "meV_per_%_of_strain_under_uniaxial_stress": {"[1 0 0]": {"HSE06": -67, "DD-r²SCAN": -75, "r²SCAN": -74}, "[1 1 0], [0 1 0]": {"HSE06": -132, "DD-r²SCAN": -147, "r²SCAN": -139}}}}, {"charge": 1, "net_spin_μB": 4, "structure_in_HSE06": {"point_group_within_0.04_Å": "m", "in_words": "One Mn has 3 N at 1.90 to 1.97 Å and 1 S at 2.34 Å, and lies 0.48 Å from a site of Ga, which in the perfect crystal has 4 neighbours at a mean 1.95 Å. One S has 3 Ga at 2.24 to 2.26 Å and 1 Mn at 2.34 Å, and lies on a site of N, which in the perfect crystal has 4 neighbours at a mean 1.95 Å. The largest moments, in μB, are 3.62 on Mn.", "nearest_atoms_Å": ["Mn 0.03 0.02 -1.17", "S -0.03 -0.02 1.17", "N 1.58 -1.05 -1.40", "N -0.12 1.90 -1.40", "N -1.66 -0.96 -1.41", "Ga 1.76 -1.09 1.99", "Ga -0.07 2.07 1.99", "Ga -1.86 -1.08 1.97"]}, "Bader_charges_and_volumes_in_HSE06": "Mn +1.52 e and 9.3 Å³; S -1.07 e and 20.8 Å³", "elastic_dipole_eV": {"HSE06": [16.0, 19.7, 14.4, 0.4, 0.6, -3.2], "DD-r²SCAN": [17.0, 20.8, 15.1, 0.4, 0.6, -3.3], "r²SCAN": [16.0, 19.5, 14.4, 0.4, 0.6, -3.1]}, "relaxation_volume_Å3": {"HSE06": 13.4, "DD-r²SCAN": 13.5, "r²SCAN": 13.6}, "relaxation_volume_with_the_Fermi_level_at_the_conduction_band_Å3": {"HSE06": 19.6, "DD-r²SCAN": 19.6, "r²SCAN": 19.3}, "slopes_of_the_formation_energy": {"meV_per_%_of_biaxial_strain": {"(0 0 1)": {"HSE06": -287, "DD-r²SCAN": -305, "r²SCAN": -287}}, "meV_per_%_of_strain_under_uniaxial_stress": {"[1 0 0], [1 1 0]": {"HSE06": -73, "DD-r²SCAN": -77, "r²SCAN": -73}, "[0 1 0]": {"HSE06": -146, "DD-r²SCAN": -153, "r²SCAN": -144}}}}, {"charge": 0, "net_spin_μB": 5, "structure_in_HSE06": {"point_group_within_0.04_Å": "m", "in_words": "One Mn has 3 N at 2.02 to 2.03 Å and 1 S at 2.32 Å, and lies 0.39 Å from a site of Ga, which in the perfect crystal has 4 neighbours at a mean 1.95 Å. One S has 3 Ga at 2.23 to 2.25 Å and 1 Mn at 2.32 Å, and lies on a site of N, which in the perfect crystal has 4 neighbours at a mean 1.95 Å. The host's other largest moves are Ga by 0.31 Å. The largest moments, in μB, are 4.33 on Mn and 0.10 on S.", "nearest_atoms_Å": ["Mn -0.95 0.55 0.39", "S 0.95 -0.55 -0.39", "N -0.64 2.37 -0.43", "N -2.37 -0.63 -0.43", "N -0.64 0.37 2.39", "Ga 0.95 -2.65 0.36", "Ga 2.77 0.50 0.36", "Ga 0.95 -0.55 -2.64"]}, "Bader_charges_and_volumes_in_HSE06": "Mn +1.29 e and 10.8 Å³; S -1.10 e and 20.8 Å³", "elastic_dipole_eV": {"HSE06": [18.3, 19.4, 20.1, -0.5, 0.8, 1.0], "DD-r²SCAN": [19.2, 20.4, 21.1, -0.5, 0.9, 1.0], "r²SCAN": [17.6, 18.6, 19.5, -0.4, 0.7, 0.9]}, "relaxation_volume_Å3": {"HSE06": 15.5, "DD-r²SCAN": 15.5, "r²SCAN": 15.2}, "slopes_of_the_formation_energy": {"meV_per_%_of_biaxial_strain": {"(0 0 1)": {"HSE06": -281, "DD-r²SCAN": -294, "r²SCAN": -270}}, "meV_per_%_of_strain_under_uniaxial_stress": {"[1 0 0], [0 1 0]": {"HSE06": -88, "DD-r²SCAN": -91, "r²SCAN": -85}, "[1 1 0]": {"HSE06": -110, "DD-r²SCAN": -115, "r²SCAN": -105}}}}], "levels": [{"transition": "(+2/+1)", "above_the_valence_band_eV": {"HSE06": 0.33, "DD-r²SCAN": 0.51, "r²SCAN": 0.26}, "growth_of_its_distance_from_the_valence_band_meV_per_GPa": {"HSE06": 8, "DD-r²SCAN": 10, "r²SCAN": 7}, "growth_of_its_distance_from_the_conduction_band_meV_per_GPa": {"HSE06": 31, "DD-r²SCAN": 28, "r²SCAN": 29}}, {"transition": "(+1/0)", "notes": ["These charges' lowest forms are different centres, on unlike sites, along unlike axes or with their parts exchanged. So this level and its shifts hold only if the defect can move from one to the other."], "above_the_valence_band_eV": {"HSE06": 1.24, "DD-r²SCAN": 1.43, "r²SCAN": 1.06}, "growth_of_its_distance_from_the_valence_band_meV_per_GPa": {"HSE06": 13, "DD-r²SCAN": 13, "r²SCAN": 10}, "growth_of_its_distance_from_the_conduction_band_meV_per_GPa": {"HSE06": 26, "DD-r²SCAN": 25, "r²SCAN": 26}}], "agreement_of_the_methods": "Each of the defect's volumes and slopes has 3 methods. Of the 18 that aren't close to zero, they agree on every sign, and their range is a median 7% of the largest size. They agree on the order of the charges' volumes.", "series_in_HSE06": {"hydrostatic_pressure": {"volume_change_%": [-1.5, 0.0, 1.5], "pressure_GPa": [3.09, 0.0, -2.88], "band_gap_eV": [3.341, 3.225, 3.11], "charge_+2": {"change_in_formation_energy_meV": [226, 0, -252], "the_same_at_the_conduction_band_meV": [458, 0, -482], "mean_distance_from_Mn_to_its_3_nearest_N_Å": [1.859, 1.863, 1.835], "mean_distance_from_S_to_its_1_nearest_Mn_Å": [2.228, 2.241, 2.333]}, "charge_+1": {"change_in_formation_energy_meV": [253, 0, -246], "the_same_at_the_conduction_band_meV": [369, 0, -361], "mean_distance_from_Mn_to_its_3_nearest_N_Å": [1.915, 1.924, 1.932], "mean_distance_from_S_to_its_3_nearest_Ga_Å": [2.24, 2.25, 2.259]}, "charge_0": {"change_in_formation_energy_meV": [292, 0, -286], "mean_distance_from_Mn_to_its_3_nearest_N_Å": [2.014, 2.025, 2.036], "mean_distance_from_S_to_its_3_nearest_Ga_Å": [2.227, 2.237, 2.247]}, "(+2/+1)_above_the_valence_band_eV": [0.355, 0.328, 0.334], "(+1/0)_between_different_centres_above_the_valence_band_eV": [1.28, 1.24, 1.201]}, "biaxial_strain_on_(0 0 1)": {"strain_%": [-2.0, -1.0, 0.0, 1.0, 2.0], "stress_GPa": [-9.77, -4.71, 0.0, 4.37, 8.4], "volume_change_per_unit_strain": 1.52, "band_gap_eV": [3.321, 3.282, 3.225, 3.094, 2.944], "rise_of_the_valence_top_beyond_its_mean_slope_meV": [15, 4, 0, 62, 137], "charge_+2": {"change_in_formation_energy_meV": [512, 248, 0, -214, -419], "the_same_at_the_conduction_band_meV": [704, 362, 0, -476, -981], "mean_distance_from_Mn_to_its_3_nearest_N_Å": [1.805, 1.816, 1.863, 1.888, 1.911], "mean_distance_from_S_to_its_1_nearest_Mn_Å": [2.297, 2.309, 2.241, 2.244, 2.262]}, "charge_+1": {"change_in_formation_energy_meV": [577, 287, 0, -229, -464], "the_same_at_the_conduction_band_meV": [673, 344, 0, -360, -745], "mean_distance_from_Mn_to_its_3_nearest_N_Å": [1.892, 1.907, 1.924, 1.946, 1.981], "mean_distance_from_S_to_its_3_nearest_Ga_Å": [2.222, 2.235, 2.25, 2.268, 2.297]}, "charge_0": {"change_in_formation_energy_meV": [555, 280, 0, -282, -566], "mean_distance_from_Mn_to_its_3_nearest_N_Å": [2.005, 2.015, 2.025, 2.036, 2.046], "mean_distance_from_S_to_its_3_nearest_Ga_Å": [2.218, 2.227, 2.237, 2.246, 2.256]}, "(+2/+1)_above_the_valence_band_eV": [0.393, 0.367, 0.328, 0.314, 0.283], "(+1/0)_between_different_centres_above_the_valence_band_eV": [1.219, 1.233, 1.24, 1.187, 1.139]}, "uniaxial_stress_along_[1 0 0]_unless_another_is_named": {"strain_%": [-1.0, 0.0, 1.0], "stress_GPa": [-3.15, 0.0, 3.02], "volume_change_per_unit_strain": 0.52, "band_gap_eV": [3.206, 3.225, 3.166], "rise_of_the_valence_top_beyond_its_mean_slope_meV": [39, 0, 36], "charge_+2": {"direction": ["[1 0 0]", null, "[1 1 0]"], "change_in_formation_energy_meV": [141, 0, -74], "the_same_at_the_conduction_band_meV": [103, 0, -192], "mean_distance_from_Mn_to_its_3_nearest_N_Å": [1.857, 1.863, 1.878], "mean_distance_from_S_to_its_1_nearest_Mn_Å": [2.237, 2.241, 2.233]}, "charge_+1": {"direction": ["[1 0 0]", null, "[0 1 0]"], "change_in_formation_energy_meV": [106, 0, -112], "the_same_at_the_conduction_band_meV": [87, 0, -171], "mean_distance_from_Mn_to_its_3_nearest_N_Å": [1.917, 1.924, 1.93], "mean_distance_from_S_to_its_3_nearest_Ga_Å": [2.244, 2.25, 2.255]}, "charge_0": {"direction": ["[1 0 0]", null, "[1 1 0]"], "change_in_formation_energy_meV": [86, 0, -112], "mean_distance_from_Mn_to_its_3_nearest_N_Å": [2.023, 2.025, 2.031], "mean_distance_from_S_to_its_3_nearest_Ga_Å": [2.234, 2.237, 2.241]}, "(+2/+1)_above_the_valence_band_eV": [0.293, 0.328, 0.29], "(+1/0)_between_different_centres_above_the_valence_band_eV": [1.221, 1.24, 1.24]}}, "run_times": ["HSE06 relaxation and search for lower states of the perfect supercell, in the DFT code (300 atoms): 44 s on one H100.", "HSE06 relaxation and search for lower states, in the DFT code, 4 runs (300 atoms): 50 to 95 s each on one H100.", "HSE06 relaxations and searches for lower states under strain of the perfect supercell, in the DFT code, 5 runs (300 atoms): 83 to 145 s each on one H200.", "HSE06 relaxations and searches for lower states under strain, in the DFT code, 3 runs (300 atoms): 316 to 534 s each on one H100.", "DD-r²SCAN relaxation and search for lower states of the perfect supercell, in the DFT code (300 atoms): 58 s on one H200.", "DD-r²SCAN relaxation and search for lower states, in the DFT code, 3 runs (300 atoms): 65 to 111 s each on one H100.", "r²SCAN relaxation and search for lower states of the perfect supercell, in the DFT code (300 atoms): 103 s on 32 vCPUs (AMD EPYC).", "r²SCAN relaxation and search for lower states, in the DFT code, 3 runs (300 atoms): 293 to 325 s each on 32 vCPUs (AMD EPYC 9755, Intel Xeon 6975P-C)."]}